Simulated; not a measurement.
{"material": "I4₁/amd SrCu₂O₂(100) on Fm-3m Rb₂Se(111)", "family": "junctions of semiconductors and insulators", "design": {"substrate": "Rb2Se", "film": "SrCu2O2", "fit": 1}, "method": "One abrupt interface between two stoichiometric slabs in vacuum, at 0 K, with the film strained to the substrate. Indices are on the axes of each space group's standard setting. Each crystal was relaxed beforehand in r²SCAN+rVV10 in VASP. The learned potential PET-MAD ranked its faces and endings, and with D3 chose the arrangement, and but for magnetic metals and some other magnets set the film's thinning and inner displacements and each slab's far face, which DFT holds as they are. r²SCAN+rVV10 in our DFT code (PAW, 480 eV, dipole correction) relaxed up to 6 Å on each side of the interface, and the same atoms of each slab alone, for up to three pairs of endings. The values are those of the pair with the highest work of separation less the cost of its two cuts, which is the potential's less what the bare slabs gain in DFT. Band edges are those of the unstrained bulk crystals in HSE06, plus any spin–orbit shift from r²SCAN in VASP, lined up by the atoms' potentials in each slab's middle, and followed to the interface along any field there.", "check_against_measurements": {"summary": "The valence offsets were compared with published measurements on 103 pairs, whatever face was measured, and the conduction offsets on 40, many of them derived from measured gaps. They were 0.91 and 0.93 eV off (root mean square). Half of the valence offsets were within 0.38 eV, but 19 missed by over 1 eV, and the worst by 3.9 eV. Sorted afterwards, those with a face that is said to be made neutral by a partly filled plane, or with a warning of a field, did no better than predicting no change, and those with a gap of over 6 eV were about 1.2 eV off. The work and the dipole are unchecked. About a fifth of the library was added after this comparison: most of its magnets, ordered alloys and semimetals, every crystal of over 24 atoms, and those with Pr, Nd or a noble gas.", "properties": {"valence offset": {"bar": "missed, with a mean error in a change of 0.92 eV, against a bar of 0.35 and 1.76 for predicting no change", "least_change_taken_as_resolved": "0.95 eV"}, "conduction offset": {"bar": "missed, with a mean error in a change of 0.70 eV, against a bar of 0.35 and 1.42 for predicting no change", "least_change_taken_as_resolved": "0.95 eV"}}}, "known_limit": "Our DFT code often warns that a k-mesh, which is shifted off Γ, lacks the crystal's symmetry. For 107 bulk crystals with that warning, the HSE06 gaps were within 0.1 eV of VASP's. Its effect on the slabs is untested.", "warnings": ["Nothing tests how far the two crystals would react in time, or whether this interface could be grown. Other faces, endings or oxygen contents can give very different values."], "caution": "Some of these results are doubtful; see the notes after them.", "substrate": {"formula": "Rb2Se", "space_group": "Fm-3m", "lattice_lengths_A": [7.993, 7.993, 7.993], "face": "(111)", "cells_in_the_ending": 1, "outer_planes_before_relaxing": "Rb, Se at 1.2 Å, Rb at 2.3 Å", "on_the_relaxed_bare_face": "each element's outermost atom lies at a depth of 0.0 Å for Rb and 1.2 Å for Se", "hse06_gap_eV": 2.63, "r2scan_rvv10_gap_without_spin_orbit_coupling_eV": 2.12, "spin_orbit_coupling_included": true, "bare_ionisation_energy_eV": 3.39, "bare_electron_affinity_eV": 0.76}, "film": {"formula": "SrCu2O2", "space_group": "I4_1/amd", "lattice_lengths_A": [5.418, 5.418, 9.833], "face": "(100)", "cells_in_the_ending": 1, "outer_planes_before_relaxing": "Cu, Sr₂Cu₂O₄ at 1.4 Å, Cu₂ at 2.7 Å (the cut goes through a plane of Cu₂, and leaves it partly filled, with Cu)", "on_the_relaxed_bare_face": "each element's outermost atom lies at a depth of 0.0 Å for Cu, 0.4 Å for O and 0.6 Å for Sr", "note": "The lattice lengths are the unstrained crystal's, and the bare levels the strained film's.", "hse06_gap_eV": 3.09, "r2scan_rvv10_gap_without_spin_orbit_coupling_eV": 2.03, "spin_orbit_coupling_included": true, "bare_ionisation_energy_eV": 4.78, "bare_electron_affinity_eV": 1.69}, "fit": "1 cell of SrCu₂O₂(100) on 2 of Rb₂Se(111), with [010] along [10-1], in 55.3 Å² and 94 atoms; the film is strained by +4.3% and −0.4% in the plane and −0.5% along its normal", "values": {"valence_offset_eV": 0.31, "conduction_offset_eV": 0.77, "work_of_separation_J_per_m2": 0.7, "shortest_distance_across_A": 2.22, "interface_dipole_eV": 1.7, "alignment": "staggered (type II), with the lower conduction edge in Rb₂Se and the higher valence edge in SrCu₂O₂"}, "standard_errors": {}, "definitions": {"valence_offset_eV": "The film's valence edge less the substrate's.", "conduction_offset_eV": "The film's conduction edge less the substrate's.", "work_of_separation_J_per_m2": "The energy to part the interface into two relaxed slabs, with the film still strained.", "shortest_distance_across_A": "The shortest distance between an atom of the substrate and one of the film.", "interface_dipole_eV": "How far joining raises the film's levels against the substrate's, from where a common vacuum level puts them."}, "search": ["the learned potential PET-MAD, with D3's dispersion, relaxed 32 placings, and has a work of separation of 0.76 J/m² for this one", "Rb₂Se ends, before relaxing and in one cell of its face, in Rb, Se at 1.2 Å, Rb at 2.3 Å", "SrCu₂O₂ ends, before relaxing and in one cell of its face, in Cu, Sr₂Cu₂O₄ at 1.4 Å, Cu₂ at 2.7 Å (the cut goes through a plane of Cu₂, and leaves it partly filled, with Cu)"], "other_endings": [], "bonding": "shortest distance across 2.22 Å (Cu–Se, the film's atom first); contacts within 1.17 times their covalent radii and 0.7 Å of both atoms' shortest: Cu–Se 1.8 per nm² at 2.22 Å, O–Rb 3.6 per nm² at 2.74–3.01 Å, Cu–Rb 1.8 per nm² at 2.98 Å", "structure": {"cell_A": [[5.652, 0.0, 0.0], [0.0, 9.789, 0.0], [0.0, 0.0, 50.4]], "symbols": "Rb Se Rb Rb Se Rb Rb Se Rb Rb Se Rb Rb Se Rb Rb Se Rb Rb Se Rb Rb Se Rb Cu Sr Sr Cu Cu O O O O Cu Cu Sr Sr Cu Cu O O O O Cu Cu Sr Sr Cu Cu O O O O Cu Cu Sr Sr Cu Cu O O O O Cu Cu Sr Sr Cu Cu O O O O Cu Cu Sr Sr Cu Cu O O O O Cu Cu Sr Sr Cu Cu O O O O Cu", "substrate_atoms": 24, "positions_from_the_learned_potential_A": [[5.65, 3.27, 7.39], [5.65, 0.01, 8.56], [2.83, 1.64, 9.77], [0.0, 0.0, 12.07], [2.83, 1.63, 13.22], [0.0, 3.26, 14.37], [2.83, 1.63, 16.68], [0.0, 3.26, 17.83], [0.0, 0.0, 18.99], [5.64, 3.3, 21.26], [0.0, 9.69, 22.68], [2.52, 2.1, 23.75], [2.82, 8.16, 7.39], [2.82, 4.9, 8.56], [0.0, 6.53, 9.77], [2.83, 4.89, 12.07], [0.0, 6.53, 13.22], [2.83, 8.16, 14.37], [0.0, 6.53, 16.68], [2.83, 8.16, 17.83], [2.83, 4.89, 18.99], [2.84, 8.13, 21.39], [2.93, 4.98, 22.3], [0.22, 5.99, 23.89], [3.72, 1.55, 43.01], [0.9, 9.58, 42.39], [3.74, 7.02, 42.41], [5.13, 3.44, 42.45], [2.31, 3.44, 42.45], [3.71, 9.51, 42.52], [0.88, 7.23, 42.4], [0.9, 2.28, 42.27], [3.72, 4.59, 42.27], [0.9, 5.96, 41.13], [3.73, 0.6, 40.84], [3.72, 4.58, 39.74], [0.89, 2.19, 39.72], [2.31, 8.27, 39.75], [5.14, 8.28, 39.75], [0.9, 4.65, 39.81], [3.74, 2.1, 39.7], [3.73, 7.08, 39.73], [0.9, 9.48, 39.73], [3.73, 0.93, 38.32], [0.9, 5.83, 38.42], [0.9, 9.45, 37.03], [3.72, 7.01, 37.03], [5.14, 3.34, 37.03], [2.32, 3.33, 37.03], [3.72, 9.45, 37.03], [0.9, 7.02, 37.03], [0.9, 2.15, 37.03], [3.72, 4.52, 37.03], [0.9, 5.78, 35.69], [3.73, 0.89, 35.68], [3.73, 4.56, 34.33], [0.9, 2.12, 34.34], [2.31, 8.23, 34.33], [5.14, 8.23, 34.33], [0.9, 4.55, 34.33], [3.73, 2.13, 34.34], [3.73, 7.05, 34.33], [0.9, 9.42, 34.33], [3.72, 0.89, 32.99], [0.9, 5.78, 32.98], [0.9, 9.45, 31.64], [3.72, 7.01, 31.64], [5.14, 3.34, 31.64], [2.32, 3.33, 31.64], [3.72, 9.45, 31.64], [0.9, 7.02, 31.64], [0.9, 2.15, 31.64], [3.72, 4.52, 31.64], [0.87, 5.79, 30.29], [3.75, 0.82, 30.22], [3.78, 4.51, 29.0], [0.89, 2.12, 28.95], [2.28, 8.21, 28.98], [5.12, 8.22, 28.94], [0.78, 4.57, 28.94], [3.84, 2.02, 28.84], [3.7, 7.03, 28.97], [0.88, 9.41, 28.96], [3.73, 0.85, 27.42], [0.86, 5.83, 27.59], [0.98, 9.48, 26.31], [3.51, 6.9, 26.38], [5.18, 3.32, 26.31], [2.33, 3.43, 26.43], [3.48, 9.4, 26.06], [1.0, 7.09, 26.29], [0.97, 2.19, 26.4], [3.8, 4.51, 26.48], [4.32, 9.5, 24.45]], "relaxed_positions_A": [[5.65, 3.27, 7.39], [5.65, 0.01, 8.56], [2.83, 1.64, 9.77], [0.0, 0.0, 12.07], [2.83, 1.63, 13.22], [0.0, 3.26, 14.37], [2.83, 1.63, 16.68], [0.0, 3.26, 17.83], [0.0, 0.0, 18.99], [5.65, 3.28, 21.26], [-0.05, 9.71, 22.62], [2.5, 2.07, 23.81], [2.82, 8.16, 7.39], [2.82, 4.9, 8.56], [0.0, 6.53, 9.77], [2.83, 4.89, 12.07], [0.0, 6.53, 13.22], [2.83, 8.16, 14.37], [0.0, 6.53, 16.68], [2.83, 8.16, 17.83], [2.83, 4.89, 18.99], [2.79, 8.11, 21.41], [2.92, 4.94, 22.29], [0.22, 5.91, 23.95], [3.73, 1.56, 43.0], [0.92, 9.58, 42.38], [3.75, 7.03, 42.4], [5.15, 3.44, 42.45], [2.32, 3.45, 42.44], [3.72, 9.52, 42.51], [0.89, 7.24, 42.39], [0.91, 2.29, 42.26], [3.73, 4.6, 42.27], [0.91, 5.97, 41.12], [3.74, 0.61, 40.83], [3.74, 4.58, 39.74], [0.9, 2.2, 39.71], [2.32, 8.28, 39.74], [5.15, 8.29, 39.74], [0.91, 4.66, 39.81], [3.75, 2.11, 39.7], [3.74, 7.09, 39.72], [0.91, 9.49, 39.72], [3.74, 0.94, 38.32], [0.91, 5.83, 38.41], [0.91, 9.46, 37.03], [3.73, 7.02, 37.03], [5.15, 3.35, 37.03], [2.33, 3.34, 37.03], [3.73, 9.45, 37.02], [0.91, 7.03, 37.03], [0.91, 2.16, 37.03], [3.74, 4.53, 37.03], [0.91, 5.79, 35.68], [3.74, 0.9, 35.67], [3.74, 4.57, 34.33], [0.91, 2.13, 34.33], [2.32, 8.24, 34.33], [5.15, 8.24, 34.33], [0.91, 4.56, 34.33], [3.74, 2.13, 34.33], [3.74, 7.06, 34.33], [0.91, 9.43, 34.33], [3.74, 0.9, 32.99], [0.91, 5.79, 32.98], [0.91, 9.46, 31.63], [3.73, 7.02, 31.63], [5.15, 3.35, 31.63], [2.33, 3.34, 31.63], [3.73, 9.45, 31.63], [0.91, 7.03, 31.63], [0.91, 2.16, 31.63], [3.74, 4.53, 31.63], [0.89, 5.8, 30.28], [3.76, 0.83, 30.21], [3.79, 4.51, 29.01], [0.91, 2.13, 28.97], [2.29, 8.22, 28.99], [5.13, 8.22, 28.95], [0.8, 4.57, 28.94], [3.83, 2.02, 28.83], [3.71, 7.04, 28.98], [0.89, 9.42, 28.97], [3.74, 0.87, 27.4], [0.87, 5.84, 27.59], [0.98, 9.49, 26.36], [3.51, 6.92, 26.4], [5.21, 3.33, 26.32], [2.35, 3.46, 26.44], [3.49, 9.41, 26.04], [1.01, 7.1, 26.29], [1.0, 2.21, 26.41], [3.83, 4.53, 26.48], [4.36, 9.51, 24.45]], "largest_force_eV_per_A": 0.033}, "notes_on_the_results": {"warnings": ["SrCu₂O₂'s bare levels, and so the dipole, are those of its partly filled plane, and may be far from a real surface's. So may the line-up, where the crystals hardly bond.", "The joined cell has rearranged, moving an atom of Cu in SrCu₂O₂ by 1.4 Å, and another search could end elsewhere."]}, "run_times": ["structure search with the learned potential PET-MAD and D3 (94 atoms): 194 s on 16 vCPUs (AMD EPYC).", "r²SCAN+rVV10 potentials and edges of a bulk crystal in our DFT code, 2 runs (3 to 10 atoms): 5 to 8 s each on 16 vCPUs (AMD EPYC, Intel Xeon).", "HSE06 band edges of a bulk crystal in our DFT code, 2 runs (3 to 10 atoms): 5 to 11 s each on 16 vCPUs (AMD EPYC).", "r²SCAN+rVV10 relaxation of a slab in our DFT code, 3 runs (24 to 94 atoms): 47 to 347 s each on 16 vCPUs (AMD EPYC).", "r²SCAN+rVV10 single point of a slab in our DFT code, 3 runs (24 to 94 atoms): 10 to 104 s each on 16 vCPUs (AMD EPYC, Intel Xeon)."]}